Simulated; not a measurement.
{"series": "Adsorption of Ti(NMe2)4 on β-Si₃N₄(0001)", "what_changes": "how the surface is ended", "about": "These values are gathered from the members' own records, and the series may have further members that aren't given here. A pair of members is compared in the methods that have both. The methods disagree on it if two put it in opposite orders, each by more than any stated margin, and it's otherwise too close to tell if one is within that margin. Signs are counted likewise. A percentage is null where the mean size is within the margin. Agreement between methods doesn't show that they're right.", "quantities": [{"quantity": "adsorption energy, in eV", "methods_and_checks": ["Plane-wave PAW DFT, with one adsorbate in a periodic slab's cell. A learned potential proposed the poses, r²SCAN+rVV10 relaxed the best, and the other functionals took its lowest structure, which they relaxed again on metals and left as it was elsewhere, so another form may be lower in them. Each value is for the lowest structure found in which the adsorbate stays whole, counted from the clean slab and the free adsorbate, and is negative for binding. A member that reacted in every start, or in effect in its lowest structure, is missing. Reactions weren't searched for and no barrier was calculated, so a member with no remark on a lower product may be only metastable too. Members can also differ in their cell, as each one's coverage shows, and unlike surfaces in their slab's thickness and in how fully they're ended."], "members": [{"member": "bare β-Si₃N₄(0001)", "note": "0.7 per nm²; Ti bonded to the surface's N at 2.05 Å; counted from a metastable form of the clean slab; the search also met a lower product of a reaction, at -7.00 eV in r²SCAN+rVV10; its class is unchecked against measurements", "r²SCAN+rVV10": -5.85, "rev-vdW-DF2": -5.26, "RPBE-D3": -5.01, "HSE06-D3": -6.16, "ωB97M-V": -5.9}, {"member": "β-Si₃N₄(0001) with 6.0 F and 6.0 NH per nm²", "note": "0.7 per nm²; no bond to the surface; its class is unchecked against measurements", "r²SCAN+rVV10": -0.7, "rev-vdW-DF2": -0.54, "RPBE-D3": -0.62, "HSE06-D3": -0.72, "ωB97M-V": -0.74}, {"member": "β-Si₃N₄(0001) with 6.0 NH₂ and 6.0 NH per nm²", "note": "0.7 per nm²; hydrogen-bonded; its class is unchecked against measurements", "r²SCAN+rVV10": -0.88, "rev-vdW-DF2": -0.71, "RPBE-D3": -0.91, "HSE06-D3": -0.89, "ωB97M-V": -0.91}, {"member": "β-Si₃N₄(0001) with 6.0 OH and 6.0 NH per nm²", "note": "0.7 per nm²; hydrogen-bonded; counted from a metastable form of the clean slab; the search also met a lower product of a reaction, at -1.60 eV in r²SCAN+rVV10; its class is unchecked against measurements", "r²SCAN+rVV10": -0.96, "rev-vdW-DF2": -0.83, "RPBE-D3": -0.87, "HSE06-D3": -0.99, "ωB97M-V": -0.95}], "agreement": {"margin": 0.05, "all methods": {"on_each_member's_sign": {"agree": 4, "disagree": 0}, "on_each_pair's_order": {"agree": 5, "disagree": 0, "too_close_to_tell": 1}}, "rev-vdW-DF2 against r²SCAN+rVV10": {"on_each_member's_sign": {"agree": 4, "disagree": 0}, "on_each_pair's_order": {"agree": 6, "disagree": 0}, "mean_difference": 0.262, "mean_absolute_difference_as_percent_of_the_mean_size": 12.5, "mean_absolute_difference_in_changes_between_members_as_percent_of_their_mean_size": 9.0}, "RPBE-D3 against r²SCAN+rVV10": {"on_each_member's_sign": {"agree": 4, "disagree": 0}, "on_each_pair's_order": {"agree": 5, "disagree": 0, "too_close_to_tell": 1}, "mean_difference": 0.245, "mean_absolute_difference_as_percent_of_the_mean_size": 12.4, "mean_absolute_difference_in_changes_between_members_as_percent_of_their_mean_size": 16.9}, "HSE06-D3 against r²SCAN+rVV10": {"on_each_member's_sign": {"agree": 4, "disagree": 0}, "on_each_pair's_order": {"agree": 6, "disagree": 0}, "mean_difference": -0.0925, "mean_absolute_difference_as_percent_of_the_mean_size": 4.4, "mean_absolute_difference_in_changes_between_members_as_percent_of_their_mean_size": 5.9}, "ωB97M-V against r²SCAN+rVV10": {"on_each_member's_sign": {"agree": 4, "disagree": 0}, "on_each_pair's_order": {"agree": 5, "disagree": 0, "too_close_to_tell": 1}, "mean_difference": -0.0275, "mean_absolute_difference_as_percent_of_the_mean_size": 1.5, "mean_absolute_difference_in_changes_between_members_as_percent_of_their_mean_size": 1.2}}}]}